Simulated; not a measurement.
{"series": "Paramagnetic pairs with Ga on a site of Ti in rutile TiO₂, at the charge -1", "what_changes": "its partner (a small v is a vacancy)", "about": "These values are gathered from the members' own records, and the series may have further members that aren't given here. A pair of members is compared in the methods that have both. The methods disagree on it if two put it in opposite orders, each by more than any stated margin, and it's otherwise too close to tell if one is within that margin. Signs are counted likewise. A percentage is null where the mean size is within the margin. Agreement between methods doesn't show that they're right.", "quantities": [{"quantity": "the principal hyperfine coupling of ¹⁷O, for the shell and along the axis where it's largest in HSE06, in MHz", "methods_and_checks": ["These are calculated by DFT in VASP, in HSE06, a dielectric-dependent PBE0, r²SCAN and PBEsol, all at HSE06's static structure, with no spin–orbit coupling. Even in the hybrids, a small isotropic part can be off by tens of per cent or more for that reason, as each record's tests on radicals show. Each cell has one k-point. For the same spin density a coupling goes as 1/S. Against measured couplings, HSE06's median error in size was 7% for nuclei other than transition-metal guests' own, which passed our check, and 39% for those, which missed it: d³ and d⁵ ions were too small, and the d⁷ and d⁸ ions of Co, Ni and Cu too large."], "members": [{"member": "Al_Ti, S = 1/2", "note": "never the lowest charge", "HSE06": -318.0, "DD-PBE0": -289.0, "r²SCAN": -337.0, "PBEsol": -185.0}, {"member": "Ga_Ti, S = 1/2", "note": "never the lowest charge", "HSE06": -319.0, "DD-PBE0": -289.0, "r²SCAN": -336.0, "PBEsol": -177.0}, {"member": "H_i, S = 1/2", "note": "the PAW file's error in its metal's a is large", "HSE06": 9.63, "DD-PBE0": 8.6, "r²SCAN": 6.01, "PBEsol": 5.61}], "agreement": {"margin": 1.0, "all methods": {"on_each_member's_sign": {"agree": 3, "disagree": 0}, "on_each_pair's_order": {"agree": 2, "disagree": 0, "too_close_to_tell": 1}}, "DD-PBE0 against HSE06": {"on_each_member's_sign": {"agree": 3, "disagree": 0}, "on_each_pair's_order": {"agree": 2, "disagree": 0, "too_close_to_tell": 1}, "mean_difference": 19.3, "mean_absolute_difference_as_percent_of_the_mean_size": 9.3, "mean_absolute_difference_in_changes_between_members_as_percent_of_their_mean_size": 9.4}, "r²SCAN against HSE06": {"on_each_member's_sign": {"agree": 3, "disagree": 0}, "on_each_pair's_order": {"agree": 2, "disagree": 0, "too_close_to_tell": 1}, "mean_difference": -13.2, "mean_absolute_difference_as_percent_of_the_mean_size": 6.1, "mean_absolute_difference_in_changes_between_members_as_percent_of_their_mean_size": 4.7}, "PBEsol against HSE06": {"on_each_member's_sign": {"agree": 3, "disagree": 0}, "on_each_pair's_order": {"agree": 2, "disagree": 0, "too_close_to_tell": 1}, "mean_difference": 90.3, "mean_absolute_difference_as_percent_of_the_mean_size": 43.1, "mean_absolute_difference_in_changes_between_members_as_percent_of_their_mean_size": 44.4}}}, {"quantity": "the principal hyperfine coupling of ⁴⁷Ti, for the shell and along the axis where it's largest in HSE06, in MHz", "methods_and_checks": ["These are calculated by DFT in VASP, in HSE06, a dielectric-dependent PBE0, r²SCAN and PBEsol, all at HSE06's static structure, with no spin–orbit coupling. Even in the hybrids, a small isotropic part can be off by tens of per cent or more for that reason, as each record's tests on radicals show. Each cell has one k-point. For the same spin density a coupling goes as 1/S. Against measured couplings, HSE06's median error in size was 7% for nuclei other than transition-metal guests' own, which passed our check, and 39% for those, which missed it: d³ and d⁵ ions were too small, and the d⁷ and d⁸ ions of Co, Ni and Cu too large."], "members": [{"member": "Al_Ti, S = 1/2", "note": "never the lowest charge", "HSE06": 2.7, "DD-PBE0": 2.42, "r²SCAN": 3.62, "PBEsol": 1.97}, {"member": "Ga_Ti, S = 1/2", "note": "never the lowest charge", "HSE06": 2.86, "DD-PBE0": 2.54, "r²SCAN": 3.87, "PBEsol": 1.95}, {"member": "H_i, S = 1/2", "note": "the PAW file's error in its metal's a is large", "HSE06": 56.5, "DD-PBE0": 42.8, "r²SCAN": 25.0, "PBEsol": 23.8}], "agreement": {"margin": 1.0, "all methods": {"on_each_member's_sign": {"agree": 3, "disagree": 0}, "on_each_pair's_order": {"agree": 2, "disagree": 0, "too_close_to_tell": 1}}, "DD-PBE0 against HSE06": {"on_each_member's_sign": {"agree": 3, "disagree": 0}, "on_each_pair's_order": {"agree": 2, "disagree": 0, "too_close_to_tell": 1}, "mean_difference": -4.77, "mean_absolute_difference_as_percent_of_the_mean_size": 23.0, "mean_absolute_difference_in_changes_between_members_as_percent_of_their_mean_size": 24.9}, "r²SCAN against HSE06": {"on_each_member's_sign": {"agree": 3, "disagree": 0}, "on_each_pair's_order": {"agree": 2, "disagree": 0, "too_close_to_tell": 1}, "mean_difference": -9.86, "mean_absolute_difference_as_percent_of_the_mean_size": 53.9, "mean_absolute_difference_in_changes_between_members_as_percent_of_their_mean_size": 60.4}, "PBEsol against HSE06": {"on_each_member's_sign": {"agree": 3, "disagree": 0}, "on_each_pair's_order": {"agree": 2, "disagree": 0, "too_close_to_tell": 1}, "mean_difference": -11.4, "mean_absolute_difference_as_percent_of_the_mean_size": 55.3, "mean_absolute_difference_in_changes_between_members_as_percent_of_their_mean_size": 59.4}}}]}